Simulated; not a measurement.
{"series": "The Σ5 (310)[001] symmetric tilt boundary in diamond crystals", "what_changes": "the crystal", "about": "These values are gathered from the members' own records, and the series may have further members that aren't given here. A pair of members is compared in the methods that have both. The methods disagree on it if two put it in opposite orders, each by more than any stated margin, and it's otherwise too close to tell if one is within that margin. Signs are counted likewise. A percentage is null where the mean size is within the margin. Agreement between methods doesn't show that they're right.", "quantities": [{"quantity": "the boundary's energy, in J/m²", "methods_and_checks": [{"for": ["C"], "about": "DFT at 0 K in the DFT code, on the lowest form that a search with potentials found, but for any that was set aside. r²SCAN relaxed it, and HSE06 and PBEsol are single points, scaled to their own bulk volumes. The parted faces keep the boundary's repeat, or a small multiple of it, with no larger reconstruction, and may keep part of the boundary. A larger repeat or a further search may find a weaker cut. Our energies of semiconductors' boundaries have no lab check, as we found no usable measurement in Si or Ge."}, {"for": ["Ge", "Si"], "about": "DFT at 0 K in the DFT code, on the lowest form that a search with potentials found, but for any that was set aside. r²SCAN relaxed it, and HSE06 and PBEsol are single points, scaled to their own bulk volumes. The parted faces keep the boundary's repeat, with no larger reconstruction, and may keep part of the boundary. A larger repeat or a further search may find a weaker cut. Our energies of semiconductors' boundaries have no lab check, as we found no usable measurement in Si or Ge."}], "members": [{"member": "C", "r²SCAN": 2.683, "HSE06": 2.719, "PBEsol": 2.55}, {"member": "Ge", "r²SCAN": 0.327, "HSE06": 0.332, "PBEsol": 0.26}, {"member": "Si", "r²SCAN": 0.402, "HSE06": 0.402, "PBEsol": 0.319}], "agreement": {"margin": 0.02, "all methods": {"on_each_member's_sign": {"agree": 3, "disagree": 0}, "on_each_pair's_order": {"agree": 3, "disagree": 0}}, "HSE06 against r²SCAN": {"on_each_member's_sign": {"agree": 3, "disagree": 0}, "on_each_pair's_order": {"agree": 3, "disagree": 0}, "mean_difference": 0.0137, "mean_absolute_difference_as_percent_of_the_mean_size": 1.2, "mean_absolute_difference_in_changes_between_members_as_percent_of_their_mean_size": 1.5}, "PBEsol against r²SCAN": {"on_each_member's_sign": {"agree": 3, "disagree": 0}, "on_each_pair's_order": {"agree": 3, "disagree": 0}, "mean_difference": -0.0943, "mean_absolute_difference_as_percent_of_the_mean_size": 8.3, "mean_absolute_difference_in_changes_between_members_as_percent_of_their_mean_size": 2.8}}}, {"quantity": "the work of separation, in J/m²", "methods_and_checks": [{"for": ["C"], "about": "DFT at 0 K in the DFT code, on the lowest form that a search with potentials found, but for any that was set aside. r²SCAN relaxed it, and HSE06 and PBEsol are single points, scaled to their own bulk volumes. The parted faces keep the boundary's repeat, or a small multiple of it, with no larger reconstruction, and may keep part of the boundary. A larger repeat or a further search may find a weaker cut. Our energies of semiconductors' boundaries have no lab check, as we found no usable measurement in Si or Ge."}, {"for": ["Ge", "Si"], "about": "DFT at 0 K in the DFT code, on the lowest form that a search with potentials found, but for any that was set aside. r²SCAN relaxed it, and HSE06 and PBEsol are single points, scaled to their own bulk volumes. The parted faces keep the boundary's repeat, with no larger reconstruction, and may keep part of the boundary. A larger repeat or a further search may find a weaker cut. Our energies of semiconductors' boundaries have no lab check, as we found no usable measurement in Si or Ge."}], "members": [{"member": "C", "r²SCAN": 6.98, "HSE06": 7.41, "PBEsol": 7.13}, {"member": "Ge", "r²SCAN": 2.01, "HSE06": 1.97, "PBEsol": 1.86}, {"member": "Si", "r²SCAN": 2.89, "HSE06": 2.88, "PBEsol": 2.73}], "agreement": {"margin": 0.04, "all methods": {"on_each_member's_sign": {"agree": 3, "disagree": 0}, "on_each_pair's_order": {"agree": 3, "disagree": 0}}, "HSE06 against r²SCAN": {"on_each_member's_sign": {"agree": 3, "disagree": 0}, "on_each_pair's_order": {"agree": 3, "disagree": 0}, "mean_difference": 0.127, "mean_absolute_difference_as_percent_of_the_mean_size": 4.0, "mean_absolute_difference_in_changes_between_members_as_percent_of_their_mean_size": 9.5}, "PBEsol against r²SCAN": {"on_each_member's_sign": {"agree": 3, "disagree": 0}, "on_each_pair's_order": {"agree": 3, "disagree": 0}, "mean_difference": -0.0533, "mean_absolute_difference_as_percent_of_the_mean_size": 3.9, "mean_absolute_difference_in_changes_between_members_as_percent_of_their_mean_size": 6.2}}}, {"quantity": "the excess volume, in Å³/Å²", "methods_and_checks": [{"for": ["C"], "about": "DFT at 0 K in the DFT code, on the lowest form that a search with potentials found, but for any that was set aside. r²SCAN relaxed it, and HSE06 and PBEsol are single points, scaled to their own bulk volumes. The parted faces keep the boundary's repeat, or a small multiple of it, with no larger reconstruction, and may keep part of the boundary. A larger repeat or a further search may find a weaker cut. Our energies of semiconductors' boundaries have no lab check, as we found no usable measurement in Si or Ge."}, {"for": ["Ge", "Si"], "about": "DFT at 0 K in the DFT code, on the lowest form that a search with potentials found, but for any that was set aside. r²SCAN relaxed it, and HSE06 and PBEsol are single points, scaled to their own bulk volumes. The parted faces keep the boundary's repeat, with no larger reconstruction, and may keep part of the boundary. A larger repeat or a further search may find a weaker cut. Our energies of semiconductors' boundaries have no lab check, as we found no usable measurement in Si or Ge."}], "members": [{"member": "C", "r²SCAN": 0.13}, {"member": "Ge", "r²SCAN": 0.15}, {"member": "Si", "r²SCAN": 0.14}]}]}